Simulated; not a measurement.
{"film": "amorphous In–W–Zn oxide (In:W:Zn = 3:1:2)", "defect": "one H in an oxygen vacancy", "series": "Single H atoms in oxygen vacancies in amorphous In–W–Zn oxide (In:W:Zn = 3:1:2), from site to site", "method": "Plane-wave PAW DFT in our DFT code, at the one k-point (¼, ¼, ¼) and at the film's own fixed lattice. r²SCAN found the structures, with the middle of a smooth cutoff at 330 eV in the searches and then at 540 eV. HSE06, DD-PBE0 and HISS are single points at those structures, at 510 eV. DD-PBE0 has 1/ε∞ = 0.254 of exact exchange, by the film's calculated ε∞, and HISS is a double range-separated hybrid. An even number of electrons was relaxed without spin, and then tested for a lower magnetic state in r²SCAN, but in the hybrids' single points only at saddles with a narrow gap, and where W has about a fifth or more of r²SCAN's highest filled level. \"HSE06, relaxed\" is no single point, but has each structure converged again in HSE06. At each charge DFT relaxed starting structures about the site, and for a full shell that stayed there a learned potential proposed more. The lowest form at the site was taken, which needn't be the lowest in the cell. Where hops were searched, it then settled, step by step, into any lower minimum that it reaches with its electrons kept, either over less than 0.2 eV or, if that minimum is no hop away, by a way no higher than its lowest hop. Values are for the settled form unless they say otherwise. No search was made for single electrons on one or two W ions, which r²SCAN may not hold. Only forms with the H on metal were searched, and a hydroxyl beside trapped electrons may lie lower, as one did by 1.1 eV in r²SCAN in a cell of amorphous SnO₂. Further electrons count as the defect's if a metal within 4.2 Å of the H has a good share of them, so their trap may be a new bond beside it. Some starts at −1 moved metals, an O or the H by 1 to 3 Å to make room for one, and how fast such a form arises is unknown. The learned potential followed up only the first round of those starts, and only where that gave a new or lower form. A hop moves an O or H by over 1.5 Å to another site, or changes what an H is bonded to. It keeps any trapped electrons at every minimum and saddle on its way, and in r²SCAN has a barrier back of at least 0.15 eV. Its barrier is r²SCAN's highest saddle over the start, with no zero-point energy or correction for images. Where it has several, those within 0.1 eV of that one were tested too, and some lower ones, as where its prefactor is large. Its rate adds the waiting time over any of them that lengthens the wait by a quarter or more in some method. An untested one may still be the slowest. A rate is along that one way, and counts no time in any minimum but the start. A hop's end may fall further. A single hop may be undone, so these aren't the activation energies of diffusion. Climbing-image nudged elastic bands (NEBs) ran towards the likeliest neighbouring minima. A saddle was sought at each hump, and any that converged was relaxed down both sides, until saddles, or NEBs with no hump, joined the two ends, or a few rounds had run. The lowest hops found are given, with each sort of end in turn. Rates are from harmonic transition-state theory with quantum modes and no thermal expansion, times Skodje and Truhlar's tunnelling factor for a parabolic barrier. A prefactor is one saddle's rate divided by exp(−barrier/kT), so it includes the zero-point energy, which the barrier leaves out. Every method's rate has r²SCAN's prefactor, in which any other mode within 15 cm⁻¹ of zero counts as 15. The modes are the whole cell's, at the lower cutoff. Structures and charges are r²SCAN's. A metal counts as bonded to O and to H within 2.65 and 2.45 Å for In, 2.55 and 2.25 Å for W and 2.5 and 2.25 Å for Zn. A bond to O is broken or made if it passes that by 0.15 Å on both sides. Coordinates are in Å from the O, the vacant site, the H or the middle of two H.", "film's_making": "The film is modelled by 6 cubic and periodic cells of 155 atoms, with no surface and no hydrogen of their own. They're fully oxidised (In at +3, W at +6, Zn at +2), so no cation dopes them, and they have no carriers. A learned potential cooled each from a melt, at 30 K/ps from 1,900 to 700 K, at no pressure. Its cations began mixed at random, and cells so small can't show whether they would separate. r²SCAN relaxed the cells to zero pressure, though a cube keeps a shear stress, mostly of 1 to 2 GPa, and aged them: it put a vacancy (neutral, and +2) or a proton at each O, or a hydride beside each metal atom, relaxed, undid that and relaxed again, and kept forms that were over 0.04 eV lower with no O–O or metal–metal bond. A wider search can still find lower ones. A sputtered or ALD film isn't made so, and its structure may differ.", "known_errors": "A random sample of defects was repeated, across some tens of amorphous oxides of In or Sn with various other cations. At the same structures, 55 r²SCAN barriers differed in VASP by 0.04 eV (root mean square; 5% of their mean). Against the RPA at the same structures, 227 barriers differed by 14% of their mean in r²SCAN, 8% in HSE06, 7% in DD-PBE0 and 18% in HISS (root mean squares). On average r²SCAN's were 7% lower, and HISS's 7% higher. The following tests are of the same methods in amorphous In–Ga–Zn oxides, and not in this film. At 34 sites r²SCAN's search was repeated with twice the effort and another seed. Of their 50 lowest barriers, 37 stayed within 0.05 eV. The rest moved by a median of 24%, and three several-fold, mostly as the defect began in another form. At the full cutoff and with opposite finite differences, 12 hops' r²SCAN prefactors moved by 0.08 of a decade (root mean square; 20%), but the harmonic approximation itself wasn't tested. Converged again in cells eight times as large, in r²SCAN at the lower cutoff, 61 barriers moved by 0.10 eV (root mean square; 12% of their mean), and most where the defect rearranges the film widely. Nine more had saddles whose filled level lay over r²SCAN's conduction edge or within 0.3 eV of it, and at least four of those ionised. Even with their electrons kept at the defect, the nine fell by 25% on average (17% in HSE06 at those structures), and two by over 75%.", "lab_check": "Nothing that this method gives for defects in this film has been checked against measurements. Against six measured amorphous oxides with Sn or Mg, HSE06's gaps were on average 31% too narrow, and HISS's and DD-PBE0's 12 and 15% off (root mean squares). What follows is of the same method in oxides of In, Ga and Zn alone. We found no measured barrier or rate that is known to be this defect's, so these values are unchecked. Models of films' anneals and transistors' drift that were built on like calculations have missed their tests against measurements.", "cell": {"atoms": "In30 W10 Zn20 O95", "side_Å": 12.55, "film's_density_g/cm³": 6.67}, "site": "cell 6, site 67 (In2Zn), an O that was chosen at random, apart from its cell's others", "charges": [{"charge": "+1", "start": {"vacant_O_site_in_the_perfect_film": {"its_metals_(and_how_many_O_each_has)": "Zn at 1.90 Å (4 O), In at 2.06 Å (5 O), In at 2.11 Å (6 O)", "Bader_charge_e": -1.28, "electron's_potential_energy_over_the_mean_at_O_eV": 0.63}, "hydrogen_is": "H on metal", "hydrogen": [{"nearest_O_Å": 2.799, "its_metals": "Zn at 1.64 Å (3 O), In at 2.06 Å (5 O)", "Bader_charge_e": -0.44}]}, "search": "49 relaxations at neighbouring places, 33 NEBs and 35 saddles", "hops": [{"hop": "from H on metal to a hydroxyl", "saddles_on_the_way": 1, "H_moves_Å": [2.22], "film's_change": {"furthest_move": "In by 0.87 Å", "move_over_0.5_Å": "2 In", "bonds_broken": "2 In–O", "bonds_made": "1 In–O"}, "saddle": {"its_unstable_mode_moves_most": "H", "hydrogen": [{"nearest_O_Å": 1.495, "its_metals": "Zn at 1.80 Å (3 O)", "Bader_charge_e": -0.05}], "atoms_within_3.5_Å_of_the_moving_H_xyz": "H 0.00 0.00 0.00; O 0.53 -0.60 1.26; Zn -0.43 1.61 -0.69; In -1.81 -1.16 -1.34; O -0.73 -2.53 -0.27; In 2.19 0.55 -1.44; In 0.02 0.87 2.62; O 0.08 2.53 1.21; O 2.45 1.34 0.64; O 2.46 -1.42 -0.62; O 1.28 2.45 -1.33; In -0.66 -2.31 1.92; O -3.25 -0.09 -0.23; In 1.08 -2.94 -1.09; In 2.53 -1.60 1.71", "imaginary_wavenumber_cm⁻¹": 1223}, "end": {"hydrogen_is": "a hydroxyl", "hydrogen": [{"nearest_O_Å": 0.966, "next_O_Å": 2.32, "between_those_O_Å": 2.85, "nearest_O's_metals": "In at 2.13 Å (5 O), In at 2.24 Å (6 O), In at 2.26 Å (6 O)", "Bader_charge_e": 0.57}], "trapped_electrons": {"of_the_highest_filled_level": "Zn with 3 O has 20% (and gains 0.53 e), In with 4 O has 17% (and gains 0.62 e)", "closest_of_those_metals": "Zn–In at 2.68 Å, against 3.44 in the perfect film"}}, "end_over_the_start_eV": {"r²SCAN": -0.2, "HSE06": -0.29, "DD-PBE0": -0.28, "HISS": -0.18, "HSE06, relaxed": -0.24}, "barrier_eV": {"r²SCAN": 0.99, "HSE06": 1.09, "DD-PBE0": 1.11, "HISS": 1.37, "HSE06, relaxed": 1.14}, "barrier's_range_across_methods": {"eV": 0.38, "percent_of_their_mean": 33}, "zero-point_change_eV": -0.1, "rates": {"100 °C": {"prefactor_THz": 1500.0, "log10_of_the_rate_per_second": {"r²SCAN": 1.8, "HSE06": 0.5, "DD-PBE0": 0.2, "HISS": -3.3, "HSE06, relaxed": -0.2}, "range_in_decades": 5.1, "H's_rate_over_D's": 3.4}, "250 °C": {"prefactor_THz": 480.0, "log10_of_the_rate_per_second": {"r²SCAN": 5.1, "HSE06": 4.2, "DD-PBE0": 4.0, "HISS": 1.5, "HSE06, relaxed": 3.7}, "range_in_decades": 3.6, "H's_rate_over_D's": 2.1}, "400 °C": {"prefactor_THz": 310.0, "log10_of_the_rate_per_second": {"r²SCAN": 7.1, "HSE06": 6.3, "DD-PBE0": 6.2, "HISS": 4.2, "HSE06, relaxed": 5.9}, "range_in_decades": 2.8, "H's_rate_over_D's": 1.8}}}, {"hop": "H moves among the metals", "saddles_on_the_way": 2, "H_moves_Å": [3.07], "film's_change": {"furthest_move": "O by 1.55 Å", "move_over_0.5_Å": "2 O and 2 In", "bonds_broken": "6 In–O", "bonds_made": "2 In–O and 1 Zn–O"}, "saddle": {"its_unstable_mode_moves_most": "H", "hydrogen": [{"nearest_O_Å": 2.105, "its_metals": "In at 1.71 Å (4 O)", "Bader_charge_e": -0.25}], "atoms_within_3.5_Å_of_the_moving_H_xyz": "H 0.00 0.00 0.00; In 0.27 -0.38 1.64; O -0.83 1.68 -0.97; O 0.06 -1.82 -1.45; O -1.50 -1.76 1.26; O 0.18 1.74 2.06; In -2.78 -0.22 0.56; O 1.29 0.42 -2.51; W 1.43 -1.46 -2.39; W -0.39 1.67 -2.69; O 1.47 -1.96 2.13; In -1.29 2.87 0.84; O 2.83 -1.48 -1.09", "imaginary_wavenumber_cm⁻¹": 343}, "end": {"hydrogen_is": "H on metal", "hydrogen": [{"nearest_O_Å": 2.045, "its_metals": "In at 1.80 Å (4 O), In at 1.83 Å (4 O)", "Bader_charge_e": -0.32}]}, "end_over_the_start_eV": {"r²SCAN": 0.83, "HSE06": 0.68, "DD-PBE0": 0.68, "HISS": 0.71, "HSE06, relaxed": 0.73}, "barrier_eV": {"r²SCAN": 1.35, "HSE06": 1.27, "DD-PBE0": 1.28, "HISS": 1.4, "HSE06, relaxed": 1.32}, "barrier's_range_across_methods": {"eV": 0.13, "percent_of_their_mean": 10}, "zero-point_change_eV": -0.01, "rates": {"100 °C": {"prefactor_THz": 6.5, "log10_of_the_rate_per_second": {"r²SCAN": -5.4, "HSE06": -4.4, "DD-PBE0": -4.4, "HISS": -6.1, "HSE06, relaxed": -5.0}, "range_in_decades": 1.8, "H's_rate_over_D's": 1.2}, "250 °C": {"prefactor_THz": 6.7, "log10_of_the_rate_per_second": {"r²SCAN": -0.1, "HSE06": 0.6, "DD-PBE0": 0.5, "HISS": -0.7, "HSE06, relaxed": 0.1}, "range_in_decades": 1.3, "H's_rate_over_D's": 1.2}, "400 °C": {"prefactor_THz": 7.0, "log10_of_the_rate_per_second": {"r²SCAN": 2.8, "HSE06": 3.3, "DD-PBE0": 3.3, "HISS": 2.3, "HSE06, relaxed": 3.0}, "range_in_decades": 1.0, "H's_rate_over_D's": 1.3}}}, {"hop": "from H on metal to a hydroxyl", "saddles_on_the_way": 1, "H_moves_Å": [2.2], "film's_change": {"furthest_move": "In by 0.88 Å", "move_over_0.5_Å": "2 In and 2 O", "bonds_broken": "3 In–O", "bonds_made": "4 In–O and 1 Zn–O"}, "saddle": {"its_unstable_mode_moves_most": "H", "hydrogen": [{"nearest_O_Å": 1.362, "next_O_Å": 2.7, "between_those_O_Å": 3.48, "nearest_O's_metals": "In at 2.23 Å (5 O), In at 2.24 Å (5 O), In at 2.30 Å (6 O), In at 2.54 Å (6 O)", "its_metals": "Zn at 1.74 Å (3 O), In at 2.10 Å (5 O)", "Bader_charge_e": 0.01}], "atoms_within_3.5_Å_of_the_moving_H_xyz": "H 0.00 0.00 0.00; O -1.20 -0.58 0.29; Zn 1.29 1.12 -0.33; In 0.14 -1.86 -0.97; O -0.06 2.70 -0.05; In -2.04 1.71 -0.43; O -0.85 -0.71 -2.49; In -1.40 -0.44 2.57; O -1.86 1.53 1.81; O 2.05 1.82 1.74; In -0.01 2.50 2.09; In -2.90 -1.54 -0.77; O 1.28 -3.14 0.13; O -0.69 -2.41 2.40", "imaginary_wavenumber_cm⁻¹": 1221}, "end": {"hydrogen_is": "a hydroxyl", "hydrogen": [{"nearest_O_Å": 0.976, "next_O_Å": 2.75, "between_those_O_Å": 2.93, "nearest_O's_metals": "In at 2.26 Å (6 O), In at 2.28 Å (6 O), In at 2.38 Å (6 O)", "Bader_charge_e": 0.47}], "trapped_electrons": {"of_the_highest_filled_level": "In with 4 O has 18% (and gains 0.69 e), Zn with 3 O has 17% (and gains 0.42 e)", "closest_of_those_metals": "In–Zn at 2.89 Å, against 3.44 in the perfect film"}}, "end_over_the_start_eV": {"r²SCAN": 0.74, "HSE06": 0.75, "DD-PBE0": 0.76, "HISS": 1.03, "HSE06, relaxed": 0.8}, "barrier_eV": {"r²SCAN": 1.48, "HSE06": 1.59, "DD-PBE0": 1.61, "HISS": 1.9, "HSE06, relaxed": 1.63}, "barrier's_range_across_methods": {"eV": 0.42, "percent_of_their_mean": 26}, "zero-point_change_eV": -0.1, "rates": {"100 °C": {"prefactor_THz": 480.0, "log10_of_the_rate_per_second": {"r²SCAN": -5.3, "HSE06": -6.8, "DD-PBE0": -7.0, "HISS": -10.9, "HSE06, relaxed": -7.3}, "range_in_decades": 5.7, "H's_rate_over_D's": 3.4}, "250 °C": {"prefactor_THz": 150.0, "log10_of_the_rate_per_second": {"r²SCAN": -0.1, "HSE06": -1.1, "DD-PBE0": -1.3, "HISS": -4.1, "HSE06, relaxed": -1.5}, "range_in_decades": 4.0, "H's_rate_over_D's": 2.1}, "400 °C": {"prefactor_THz": 99.0, "log10_of_the_rate_per_second": {"r²SCAN": 2.9, "HSE06": 2.1, "DD-PBE0": 2.0, "HISS": -0.2, "HSE06, relaxed": 1.8}, "range_in_decades": 3.1, "H's_rate_over_D's": 1.7}}}]}], "note_on_the_runs": "A run of rough relaxations has up to four, with the time of all and the steps of the longest.", "run_times": ["rough r²SCAN relaxations of a search, in our DFT code, 14 runs (155 atoms): 468 to 1,486 s each on 4 vCPUs (AMD EPYC, AMD EPYC 9755, Intel Xeon).", "rough r²SCAN bands, with their saddles and descents, in our DFT code, 33 runs (155 atoms): 230 to 4,067 s each on 4 vCPUs (AMD EPYC, AMD EPYC 9755, Intel Xeon).", "r²SCAN saddle search and single point, in our DFT code, 3 runs (155 atoms): 304 to 785 s each on 8 vCPUs (AMD EPYC, Intel Xeon).", "single points in HSE06, DD-PBE0, HISS, with the search for lower states, in our DFT code, 4 runs (155 atoms): 42 to 65 s each on one H100.", "HSE06 saddle search and single point, in our DFT code, 2 runs (155 atoms): 38 to 42 s each on one H100.", "r²SCAN relaxation and single point, in our DFT code, 3 runs (155 atoms): 282 to 779 s each on 8 vCPUs (AMD EPYC, Intel Xeon).", "HSE06 relaxation and single point, in our DFT code, 2 runs (155 atoms): 30 to 42 s each on one H100.", "the whole cell's rough r²SCAN force constants, by finite differences, in our DFT code, 4 runs (155 atoms): 154 to 168 s each on one H100.", "single points in HSE06, DD-PBE0, HISS, with the search for lower states, in our DFT code, 2 runs (155 atoms): 677 to 802 s each on 16 vCPUs (AMD EPYC).", "HSE06 relaxation and single point, in our DFT code (155 atoms): 615 s on 16 vCPUs (AMD EPYC).", "HSE06 saddle search and single point, in our DFT code (155 atoms): 938 s on 16 vCPUs (AMD EPYC)."]}